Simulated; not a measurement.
{"material": "amorphous Si₆₄Y₃₆ oxide", "family": "silicate, aluminate and oxynitride glasses", "design": {"Al": 0, "Mg": 0, "Sr": 0, "La": 0, "Y": 36, "Sc": 0, "Ta": 0, "Ti": 0, "nitrogen": 0}, "nominal_atomic_percent": {"Si": 22.7, "Y": 12.77, "O": 64.54}, "method": "One small cell of this glass, which a learned potential quenched from the melt. r²SCAN in the DFT code relaxed the atoms without spin, in a cell whose volume the potential had set, and HSE06 was run on the result. A gap lies between a cell's highest filled and lowest empty levels at Γ, so tail and defect states count. The formation energy is from the elements' crystals and O₂ and N₂ molecules, with no correction. The quench is many orders of magnitude faster than any real melt's, and the glass has no hydrogen or pores, so a deposited film may be denser or lighter. This composition may crystallise or unmix when it is really melted.", "check_against_measurements": "None of these values has been checked against measurements.", "atoms_in_the_cell": {"O": 51, "Si": 18, "Y": 10}, "shows_crystalline_order": false, "formation_energy_ev_per_atom": -3.211, "r2scan_gap_ev": 4.912, "hse06_gap_ev": 6.026, "relaxation": {"converged": true, "steps": 9, "energy_change_ev": -0.102, "largest_force_left_ev_per_angstrom": 0.035}, "structure_from_the_learned_potential": {"cubic_cell_side_angstrom": 10.38, "positions_angstrom": {"O": [[8.612, 4.997, 7.44], [5.756, 6.572, 3.57], [9.191, 2.952, 6.173], [5.735, 9.087, 7.895], [6.058, 1.556, 9.83], [9.619, 1.233, 4.327], [0.807, 4.794, 4.412], [8.061, 5.93, 1.196], [3.085, 0.073, 0.55], [1.944, 6.045, 9.528], [3.126, 2.516, 1.353], [9.279, 2.648, 8.85], [0.651, 9.284, 9.133], [4.301, 7.498, 6.383], [4.865, 6.625, 8.721], [1.043, 2.075, 0.02], [8.408, 5.757, 4.01], [1.691, 9.475, 6.692], [2.615, 7.773, 1.185], [7.258, 1.216, 5.729], [2.344, 0.82, 8.662], [1.512, 2.441, 3.679], [3.201, 8.695, 8.623], [5.034, 8.429, 0.423], [9.008, 8.344, 0.171], [7.287, 7.108, 5.853], [1.169, 1.699, 6.167], [5.828, 9.389, 4.482], [3.646, 2.657, 9.438], [9.784, 8.672, 5.46], [5.214, 1.45, 3.451], [9.029, 2.874, 1.131], [9.271, 0.52, 0.008], [7.291, 6.869, 9.349], [1.721, 7.647, 4.719], [9.801, 5.921, 9.631], [0.672, 4.224, 7.932], [8.375, 9.605, 8.349], [0.935, 5.69, 1.616], [6.254, 4.798, 5.461], [6.538, 10.373, 1.873], [3.258, 4.38, 3.219], [5.919, 4.184, 9.232], [4.123, 9.379, 2.657], [1.363, 10.216, 4.258], [0.58, 6.767, 7.352], [7.684, 2.905, 3.801], [4.987, 2.531, 7.365], [3.142, 3.577, 5.538], [3.525, 5.308, 0.916], [5.441, 3.896, 1.674]], "Si": [[2.126, 3.849, 4.277], [9.799, 2.079, 10.307], [1.967, 9.661, 8.252], [3.812, 3.894, 1.777], [2.15, 6.246, 0.753], [0.84, 1.32, 4.653], [5.499, 10.249, 3.152], [2.652, 1.598, 0.005], [3.673, 9.027, 1.081], [1.005, 8.992, 5.293], [0.663, 5.813, 8.596], [4.494, 7.984, 7.906], [8.429, 2.089, 5.01], [9.47, 3.663, 7.595], [9.5, 9.528, 9.504], [8.597, 6.76, 10.288], [5.267, 2.714, 8.974], [6.901, 6.069, 4.598]], "Y": [[9.573, 4.732, 2.415], [7.413, 9.336, 6.236], [4.028, 7.717, 4.346], [6.848, 2.228, 1.787], [5.706, 5.981, 0.379], [6.528, 5.665, 7.562], [5.471, 2.765, 5.22], [2.5, 2.709, 7.424], [6.559, 9.738, 9.872], [10.048, 6.424, 5.491]]}}, "structure_relaxed_by_dft": {"cubic_cell_side_angstrom": 10.38, "positions_angstrom": {"O": [[8.428, 4.82, 7.712], [5.795, 6.582, 3.611], [9.186, 3.037, 6.127], [5.746, 9.062, 7.921], [6.073, 1.566, 9.84], [9.657, 1.288, 4.303], [0.883, 4.845, 4.414], [8.031, 5.907, 1.201], [3.132, 0.065, 0.528], [1.9, 6.058, 9.477], [3.124, 2.492, 1.378], [9.344, 2.46, 8.794], [0.659, 9.25, 9.143], [4.329, 7.496, 6.397], [4.804, 6.619, 8.74], [1.049, 2.05, 0.063], [8.452, 5.74, 3.988], [1.669, 9.519, 6.699], [2.605, 7.765, 1.138], [7.313, 1.217, 5.702], [2.321, 0.834, 8.669], [1.551, 2.484, 3.669], [3.19, 8.706, 8.606], [5.039, 8.423, 0.425], [9.007, 8.308, 0.189], [7.362, 7.104, 5.853], [1.174, 1.759, 6.161], [5.823, 9.398, 4.492], [3.649, 2.643, 9.454], [9.774, 8.783, 5.441], [5.23, 1.456, 3.462], [9.022, 2.856, 1.068], [9.277, 0.455, 0.053], [7.252, 6.897, 9.376], [1.692, 7.714, 4.734], [9.782, 5.9, 9.682], [0.602, 4.225, 7.931], [8.39, 9.569, 8.364], [0.93, 5.69, 1.6], [6.309, 4.791, 5.466], [6.511, 10.373, 1.869], [3.304, 4.392, 3.216], [5.873, 4.191, 9.237], [4.118, 9.365, 2.659], [1.411, 10.274, 4.266], [0.414, 6.767, 7.345], [7.709, 2.922, 3.767], [5.007, 2.519, 7.371], [3.171, 3.595, 5.548], [3.494, 5.283, 0.876], [5.427, 3.896, 1.649]], "Si": [[2.171, 3.874, 4.275], [9.811, 2.006, 10.298], [1.953, 9.679, 8.256], [3.804, 3.89, 1.762], [2.127, 6.236, 0.706], [0.872, 1.376, 4.639], [5.487, 10.253, 3.153], [2.661, 1.585, 0.007], [3.676, 9.012, 1.08], [1.001, 9.073, 5.288], [0.576, 5.813, 8.577], [4.483, 7.984, 7.926], [8.456, 2.122, 4.986], [9.411, 3.593, 7.631], [9.51, 9.479, 9.527], [8.565, 6.738, 10.299], [5.264, 2.708, 8.982], [6.959, 6.06, 4.603]], "Y": [[9.559, 4.692, 2.377], [7.467, 9.333, 6.231], [4.083, 7.733, 4.364], [6.833, 2.206, 1.784], [5.684, 5.962, 0.352], [6.498, 5.684, 7.561], [5.486, 2.782, 5.228], [2.47, 2.766, 7.436], [6.57, 9.728, 9.878], [10.132, 6.527, 5.361]]}}, "run_times": ["a learned potential's quench at 7 K/ps in LAMMPS, 4 melts to a run, 4 runs (398 to 403 atoms): 4,056 to 4,305 s each on 4 vCPUs (AMD EPYC).", "a learned potential's quench of 6 small cells in LAMMPS (79 atoms): 185 s on 4 vCPUs (AMD EPYC).", "r²SCAN relaxation, 6 runs (79 atoms): 22 to 35 s each on 16 vCPUs (AMD EPYC).", "r²SCAN single point, 6 runs (79 atoms): 5 to 9 s each on 16 vCPUs (AMD EPYC, Intel Xeon).", "HSE06 single point, 6 runs (79 atoms): 10 to 32 s each on 16 vCPUs (AMD EPYC, Intel Xeon)."]}